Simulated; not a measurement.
{"title": "Ordered monolayers of R–SH (R = 1H,1H,2H,2H-perfluorodecyl) on bare Cu(111)", "method": "Plane-wave PAW DFT in VASP 6.6.1, at 0 K with no vibrations. rev-vdW-DF2 relaxed the structures, and r²SCAN+rVV10, optB88-vdW and BEEF-vdW are single points on those. The three vdW-DFs use VASP's recommended PAW datasets at 500 eV, and r²SCAN+rVV10 harder ones at 600 eV. The single points have real-space projectors, a dipole correction and on a metal a finer mesh of k-points than the relaxations. Smearing is Gaussian, of 0.15 eV on a metal and otherwise 0.03, and energies are extrapolated to none. At each density, rigid molecules with extended chains were packed from random starts, the learned potential PET-MAD-S with D3 relaxed and varied the best of those, and DFT relaxed the lowest few. The free molecule is the lowest of up to four conformers, with its chain extended.", "known_errors": "This kind of calculation missed our marks against measured monolayers, each of which was compared at its measured density, or else at the one with the lowest energy per molecule. For 33 layers the change of work function was off by 0.5 to 0.6 eV (69 to 87%, by the functional), mostly too negative, which is about as poor as guessing one value. Only 8 of those were measured from a clean face, and there rev-vdW-DF2 was off by 0.4 eV (56%). The tilts of 22 were off by 23° (109%), mostly too large. The thicknesses of 13 were off by 18%, and the densities of 18 by 19%, both mostly too small. The energies are unchecked. A second, harder search of 55 random layers found a packing over 0.1 eV lower for 3 of them, by up to 0.3 eV (16%). It moved their changes of work function, which depend strongly on the packing, by about 0.14 eV (12%) on average, and by up to 1.6 eV. Finer k-points moved 16 layers' energies by at most 0.02 eV (0.3% on average). The layer is a perfect crystal with at most three molecules in its cell, on a flat face. So small a cell can space the heads unevenly, which overstates a layer's crowding. A real layer has disordered chains, domains and pinholes, and may rebuild the face, as thiolates do on Cu, Ag and Au by binding adatoms. The search started from the stated form of the head, with acidic protons free to move, so another form may be lower. No barrier to forming the layer, or to its falling apart, was calculated. The energies leave out the entropy that a gas loses on binding, and any solvent, so they don't by themselves say which density forms. ", "face": {"name": "bare Cu(111)", "made": "The slab was cut from the bulk crystal, with 4 atomic layers. The lowest 2 are held at the bulk's places. It keeps the lattice constants of r²SCAN+rVV10, and was relaxed again in each layer's own cell."}, "molecule": {"formula": "C₁₀H₅F₁₇S", "smiles": "SCCC(F)(F)C(F)(F)C(F)(F)C(F)(F)C(F)(F)C(F)(F)C(F)(F)C(F)(F)F", "R": "1H,1H,2H,2H-perfluorodecyl"}, "equation": "R–SH → RS* + ½ H₂", "notation": "* marks what is on the face, and a negative energy is downhill from the clean face and the gas. A tilt is from the face's normal, and the thickness runs from the clean face's highest atom to each molecule's highest, both other than H, and is averaged over the cell's molecules. The change of work function is that of the vacuum level over the face, against that under the slab.", "layers": [{"molecules_per_nm²": 3.64, "area_per_molecule_Å²": 27.4, "molecules_in_the_cell": 2, "k_points": "4×8", "energy_of_the_equation_per_molecule_eV": {"rev-vdW-DF2": -1.77, "r²SCAN+rVV10": -2.17, "optB88-vdW": -2.25, "BEEF-vdW": -1.63}, "energy_per_area_in_rev-vdW-DF2_eV_per_nm²": -6.5, "change_of_work_function_eV": {"rev-vdW-DF2": 0.18, "r²SCAN+rVV10": 0.16, "optB88-vdW": 0.23, "BEEF-vdW": 0.36}, "work_function_of_the_clean_slab_eV": {"rev-vdW-DF2": 5.05, "r²SCAN+rVV10": 4.93, "optB88-vdW": 5.06, "BEEF-vdW": 4.97}, "tilt_of_each_tail_degrees": [23, 27], "thickness_Å": 14.3, "gauche_bonds_within_the_cell's_tails": 1, "each_molecule's_bonds_to_the_face_Å": ["S–Cu 2.29, S–Cu 2.30, S–Cu 2.83", "S–Cu 2.28, S–Cu 2.29, S–Cu 2.86"], "packings_relaxed_with_the_potential": 80, "DFT's_other_packings_above_it_eV_per_molecule": [0.06]}, {"molecules_per_nm²": 3.04, "area_per_molecule_Å²": 32.9, "molecules_in_the_cell": 1, "k_points": "6×8", "energy_of_the_equation_per_molecule_eV": {"rev-vdW-DF2": -1.81, "r²SCAN+rVV10": -2.24, "optB88-vdW": -2.32, "BEEF-vdW": -1.64}, "energy_per_area_in_rev-vdW-DF2_eV_per_nm²": -5.5, "change_of_work_function_eV": {"rev-vdW-DF2": 0.07, "r²SCAN+rVV10": 0.05, "optB88-vdW": 0.12, "BEEF-vdW": 0.21}, "work_function_of_the_clean_slab_eV": {"rev-vdW-DF2": 5.06, "r²SCAN+rVV10": 4.94, "optB88-vdW": 5.06, "BEEF-vdW": 4.98}, "tilt_of_each_tail_degrees": [45], "thickness_Å": 12.1, "gauche_bonds_within_the_cell's_tails": 0, "each_molecule's_bonds_to_the_face_Å": ["S–Cu 2.28, S–Cu 2.29"], "packings_relaxed_with_the_potential": 64, "DFT's_other_packings_above_it_eV_per_molecule": [0.07, 0.1]}, {"molecules_per_nm²": 2.6, "area_per_molecule_Å²": 38.4, "molecules_in_the_cell": 1, "k_points": "7×7", "energy_of_the_equation_per_molecule_eV": {"rev-vdW-DF2": -1.58, "r²SCAN+rVV10": -1.93, "optB88-vdW": -1.93, "BEEF-vdW": -1.34}, "energy_per_area_in_rev-vdW-DF2_eV_per_nm²": -4.1, "change_of_work_function_eV": {"rev-vdW-DF2": -0.19, "r²SCAN+rVV10": -0.22, "optB88-vdW": -0.15, "BEEF-vdW": -0.03}, "work_function_of_the_clean_slab_eV": {"rev-vdW-DF2": 5.08, "r²SCAN+rVV10": 4.97, "optB88-vdW": 5.09, "BEEF-vdW": 4.99}, "tilt_of_each_tail_degrees": [39], "thickness_Å": 12.3, "gauche_bonds_within_the_cell's_tails": 1, "each_molecule's_bonds_to_the_face_Å": ["S–Cu 2.28, S–Cu 2.30, S–Cu 2.76"], "packings_relaxed_with_the_potential": 56, "DFT's_other_packings_above_it_eV_per_molecule": [0.03, 0.03]}], "between_the_densities": {"molecules_per_nm²_with_the_lowest_energy_per_molecule": {"rev-vdW-DF2": 3.04, "r²SCAN+rVV10": 3.04, "optB88-vdW": 3.04, "BEEF-vdW": 3.04}, "one_density_is_within_0.05_eV_of_the_lowest_in_every_method": true, "energy_of_each_added_molecule_eV": {"from 2.60 to 3.04 per nm²": {"rev-vdW-DF2": -3.2, "r²SCAN+rVV10": -4.1, "optB88-vdW": -4.6, "BEEF-vdW": -3.4}, "from 3.04 to 3.64 per nm²": {"rev-vdW-DF2": -1.6, "r²SCAN+rVV10": -1.8, "optB88-vdW": -1.9, "BEEF-vdW": -1.6}}, "note": "An added molecule's energy is a small difference between two layers, which magnifies their errors several times."}, "structure_of_one_layer": {"molecules_per_nm²": 3.04, "cell_Å": [[5.035, 4.36, 0.0], [-2.518, 4.36, 0.0], [0.0, 0.0, 42.0]], "atoms_Å": ["Cu 0.00 1.45 1.00 held", "Cu -1.26 5.09 3.06 held", "Cu 0.02 4.36 5.13", "Cu 1.29 3.68 7.33", "Cu 1.26 3.63 1.00 held", "Cu 2.52 2.91 3.06 held", "Cu 1.27 6.55 5.11", "Cu 2.53 5.82 7.19", "Cu 2.52 5.81 1.00 held", "Cu 3.78 5.09 3.06 held", "Cu 5.05 4.38 5.15", "Cu -1.24 3.63 7.16", "Cu -1.26 3.63 1.00 held", "Cu 0.00 2.91 3.06 held", "Cu 1.26 2.19 5.15", "Cu 0.05 5.83 7.17", "Cu 0.00 5.81 1.00 held", "Cu 1.26 5.09 3.06 held", "Cu 2.51 4.35 5.16", "Cu 3.81 3.64 7.20", "Cu 3.78 3.63 1.00 held", "Cu 2.52 7.27 3.06 held", "Cu 3.80 6.53 5.13", "Cu 0.01 1.43 7.32", "S 0.77 2.48 9.20", "C -0.70 3.10 10.15", "C -1.30 1.94 10.92", "C -2.58 2.34 11.64", "F -3.61 2.55 10.74", "F -2.40 3.53 12.32", "C -3.03 1.26 12.67", "F -2.00 1.13 13.57", "F -3.16 0.07 11.99", "C -4.35 1.51 13.46", "F -4.27 2.73 14.07", "F -5.39 1.53 12.57", "C -4.67 0.43 14.56", "F -3.62 0.36 15.43", "F -4.81 -0.78 13.93", "C -5.96 0.70 15.41", "F -5.80 1.89 16.07", "F -7.03 0.79 14.57", "C -6.28 -0.40 16.49", "F -6.39 -1.61 15.86", "F -5.24 -0.45 17.38", "C -7.60 -0.17 17.30", "F -8.65 -0.15 16.44", "F -7.52 1.03 17.95", "C -7.91 -1.25 18.39", "F -6.96 -1.29 19.34", "F -9.09 -0.92 18.97", "F -8.04 -2.48 17.84", "H -1.44 3.56 9.46", "H -0.33 3.89 10.82", "H -0.58 1.56 11.66", "H -1.56 1.10 10.24"]}, "run_times": ["rev-vdW-DF2 relaxation of a molecule in VASP, with the learned potential PET-MAD-S choosing the steps, 2 runs (33 atoms): 560 to 885 s each on 32 vCPUs (AMD EPYC).", "single points of a molecule in VASP, in rev-vdW-DF2, optB88-vdW, BEEF-vdW (33 atoms): 979 s on 32 vCPUs (AMD EPYC).", "single points of a molecule in VASP, in r²SCAN+rVV10 (33 atoms): 434 s on 32 vCPUs (AMD EPYC).", "rev-vdW-DF2 relaxation of a molecule in VASP, with the learned potential PET-MAD-S choosing the steps (2 atoms): 160 s on 8 vCPUs (AMD EPYC).", "single points of a molecule in VASP, in rev-vdW-DF2, optB88-vdW, BEEF-vdW (2 atoms): 206 s on 8 vCPUs (AMD EPYC).", "single points of a molecule in VASP, in r²SCAN+rVV10 (2 atoms): 183 s on 8 vCPUs (AMD EPYC).", "search over packings with the learned potential PET-MAD-S and D3 (104 atoms): 747 s on 32 vCPUs (AMD EPYC).", "rev-vdW-DF2 relaxation in VASP, with the learned potential PET-MAD-S choosing the steps, 9 runs (56 to 104 atoms): 4,303 to 25,583 s each on 32 vCPUs (AMD EPYC).", "rev-vdW-DF2 relaxation in VASP, with the learned potential PET-MAD-S choosing the steps, 7 runs (24 to 40 atoms): 1,128 to 3,187 s each on 16 vCPUs (AMD EPYC, Intel Xeon).", "single points in VASP, in rev-vdW-DF2, optB88-vdW, BEEF-vdW, 3 runs (56 to 104 atoms): 2,479 to 4,417 s each on 32 vCPUs (AMD EPYC, Intel Xeon).", "single points in VASP, in r²SCAN+rVV10, 6 runs (24 to 104 atoms): 1,350 to 5,370 s each on 32 vCPUs (AMD EPYC, Intel Xeon).", "single points in VASP, in rev-vdW-DF2, with spin, 3 runs (56 to 104 atoms): 920 to 1,315 s each on 32 vCPUs (AMD EPYC, Intel Xeon).", "single points in VASP, in rev-vdW-DF2, optB88-vdW, BEEF-vdW, 3 runs (24 to 40 atoms): 1,524 to 4,590 s each on 16 vCPUs (AMD EPYC).", "search over packings with the learned potential PET-MAD-S and D3, 2 runs (56 to 60 atoms): 330 to 333 s each on 16 vCPUs (AMD EPYC)."]}